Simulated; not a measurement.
{"material": "Pnnm RuSb₂(010) on Pnma TaVO₅(100)", "family": "junctions of semiconductors and insulators", "design": {"substrate": "TaVO5", "film": "RuSb2", "fit": 1}, "method": "One abrupt interface between two stoichiometric slabs in vacuum, at 0 K, with the film strained to the substrate. Indices are on the axes of each space group's standard setting. Each crystal was relaxed beforehand in r²SCAN+rVV10 in VASP. The learned potential PET-MAD ranked its faces and endings, and with D3 chose the arrangement, and but for magnetic metals and some other magnets set the film's thinning and inner displacements and each slab's far face, which DFT holds as they are. r²SCAN+rVV10 in our DFT code (PAW, 480 eV, dipole correction) relaxed up to 6 Å on each side of the interface, and the same atoms of each slab alone, for up to three pairs of endings. The values are those of the pair with the highest work of separation less the cost of its two cuts, which is the potential's less what the bare slabs gain in DFT. Band edges are those of the unstrained bulk crystals in HSE06, plus any spin–orbit shift from r²SCAN in VASP, lined up by the atoms' potentials in each slab's middle, and followed to the interface along any field there.", "check_against_measurements": {"summary": "The valence offsets were compared with published measurements on 103 pairs, whatever face was measured, and the conduction offsets on 40, many of them derived from measured gaps. They were 0.91 and 0.93 eV off (root mean square). Half of the valence offsets were within 0.38 eV, but 19 missed by over 1 eV, and the worst by 3.9 eV. Sorted afterwards, those with a face that is said to be made neutral by a partly filled plane, or with a warning of a field, did no better than predicting no change, and those with a gap of over 6 eV were about 1.2 eV off. The work and the dipole are unchecked. About a fifth of the library was added after this comparison: most of its magnets, ordered alloys and semimetals, every crystal of over 24 atoms, and those with Pr, Nd or a noble gas.", "properties": {"valence offset": {"bar": "missed, with a mean error in a change of 0.92 eV, against a bar of 0.35 and 1.76 for predicting no change", "least_change_taken_as_resolved": "0.95 eV"}, "conduction offset": {"bar": "missed, with a mean error in a change of 0.70 eV, against a bar of 0.35 and 1.42 for predicting no change", "least_change_taken_as_resolved": "0.95 eV"}}}, "warnings": ["Only those faces of TaVO₅ that have small cells were tried, so it may have one of lower energy.", "Nothing tests how far the two crystals would react in time, or whether this interface could be grown. Other faces, endings or oxygen contents can give very different values."], "caution": "Some of these results are doubtful; see the notes after them.", "substrate": {"formula": "TaVO5", "space_group": "Pnma", "lattice_lengths_A": [11.886, 5.54, 6.951], "face": "(100)", "cells_in_the_ending": 1, "outer_planes_before_relaxing": "O, V at 1.7 Å, O₂ at 2.1 Å, TaO at 2.7 Å", "on_the_relaxed_bare_face": "each element's outermost atom lies at a depth of 0.0 Å for O, 1.5 Å for V and 2.8 Å for Ta", "hse06_gap_eV": 3.5, "r2scan_rvv10_gap_without_spin_orbit_coupling_eV": 2.52, "spin_orbit_coupling_included": true, "bare_ionisation_energy_eV": 9.43, "bare_electron_affinity_eV": 5.94}, "film": {"formula": "RuSb2", "space_group": "Pnnm", "lattice_lengths_A": [5.96, 6.696, 3.201], "face": "(010)", "cells_in_the_ending": 1, "outer_planes_before_relaxing": "Sb, Ru at 0.9 Å, Sb at 1.9 Å", "on_the_relaxed_bare_face": "each element's outermost atom lies at a depth of 0.0 Å for Sb and 1.2 Å for Ru", "note": "The lattice lengths are the unstrained crystal's, and the bare levels the strained film's.", "hse06_gap_eV": 0.52, "r2scan_rvv10_gap_without_spin_orbit_coupling_eV": 0.17, "spin_orbit_coupling_included": true, "bare_ionisation_energy_eV": 5.37, "bare_electron_affinity_eV": 4.85}, "fit": "4 cells of RuSb₂(010) on 2 of TaVO₅(100), with [101] along [001], in 77.0 Å² and 196 atoms; the film is strained by +4.5% and −3.4% in the plane and +0.3% along its normal", "values": {"valence_offset_eV": 2.98, "conduction_offset_eV": 0.01, "work_of_separation_J_per_m2": 0.43, "shortest_distance_across_A": 2.09, "interface_dipole_eV": -1.08, "alignment": "between types I and II, as the two conduction edges are nearly level"}, "standard_errors": {"valence_offset_eV": 0.2, "conduction_offset_eV": 0.2, "interface_dipole_eV": 0.2}, "definitions": {"valence_offset_eV": "The film's valence edge less the substrate's.", "conduction_offset_eV": "The film's conduction edge less the substrate's.", "work_of_separation_J_per_m2": "The energy to part the interface into two relaxed slabs, with the film still strained.", "shortest_distance_across_A": "The shortest distance between an atom of the substrate and one of the film.", "interface_dipole_eV": "How far joining raises the film's levels against the substrate's, from where a common vacuum level puts them.", "standard_errors": "Rough allowances for tied endings, a field in a slab, charge in r²SCAN's bands or a semimetal's gap on the k-mesh. They aren't statistical, and leave out the method's own error."}, "search": ["the learned potential PET-MAD, with D3's dispersion, relaxed 32 placings, and has a work of separation of 0.65 J/m² for this one", "TaVO₅ ends, before relaxing and in one cell of its face, in O, V at 1.7 Å, O₂ at 2.1 Å, TaO at 2.7 Å", "RuSb₂ ends, before relaxing and in one cell of its face, in Sb, Ru at 0.9 Å, Sb at 1.9 Å"], "other_endings": [], "bonding": "shortest distance across 2.09 Å (Sb–O, the film's atom first); contacts within 1.17 times their covalent radii and 0.7 Å of both atoms' shortest: Sb–O 1.3 per nm² at 2.09 Å, Ru–O 1.3 per nm² at 2.11 Å", "structure": {"cell_A": [[0.0, 6.951, 0.0], [-11.079, 0.0, 0.0], [0.0, 0.0, 61.44]], "symbols": "O V O O O Ta O O Ta O O O V O O V O O O Ta O O Ta O O O V O O V O O O Ta O O Ta O O O V O O V O O O Ta O O Ta O O O V O O V O O O Ta O O Ta O O O V O O V O O O Ta O O Ta O O O V O O V O O O Ta O O Ta O O O V O O V O O O Ta O O Ta O O O V O Sb Ru Sb Sb Ru Sb Sb Ru Sb Sb Ru Sb Sb Ru Sb Sb Ru Sb Sb Ru Sb Sb Ru Sb Sb Ru Sb Sb Ru Sb Sb Ru Sb Sb Ru Sb Sb Ru Sb Sb Ru Sb Sb Ru Sb Sb Ru Sb Sb Ru Sb Sb Ru Sb Sb Ru Sb Sb Ru Sb Sb Ru Sb Sb Ru Sb Sb Ru Sb Sb Ru Sb Sb Ru Sb Sb Ru Sb Sb Ru Sb Sb Ru Sb", "substrate_atoms": 112, "positions_from_the_learned_potential_A": [[-1.38, 6.66, 6.82], [-1.4, 0.3, 8.27], [-5.51, 1.33, 8.5], [-2.84, 1.31, 8.47], [-1.39, 5.91, 9.44], [-4.16, 2.15, 9.58], [-5.49, 3.51, 10.0], [-2.8, 3.49, 9.98], [-1.39, 4.49, 10.74], [-4.15, 1.11, 11.08], [-0.01, 5.71, 11.74], [-2.8, 5.68, 11.73], [-4.16, 6.56, 12.05], [-1.39, 3.55, 12.52], [-4.15, 0.18, 13.64], [-1.38, 3.28, 14.23], [-5.53, 2.4, 14.62], [-2.78, 2.4, 14.62], [-1.38, 4.74, 15.11], [-4.15, 1.1, 15.37], [-5.54, 0.0, 16.07], [-2.77, 0.0, 16.07], [-1.38, 5.85, 16.76], [-4.15, 2.21, 17.02], [-0.01, 4.56, 17.52], [-2.76, 4.56, 17.52], [-4.15, 3.67, 17.9], [-1.38, 6.77, 18.49], [-4.15, 3.3, 19.59], [-1.38, 0.19, 20.17], [-5.53, 1.08, 20.56], [-2.78, 1.08, 20.56], [-1.38, 5.68, 21.06], [-4.15, 2.38, 21.32], [-5.54, 3.48, 22.01], [-2.77, 3.48, 22.01], [-1.38, 4.57, 22.7], [-4.15, 1.27, 22.96], [-0.01, 5.87, 23.46], [-2.76, 5.87, 23.46], [-4.15, 6.76, 23.85], [-1.38, 3.65, 24.43], [-4.15, 0.09, 25.61], [-1.49, 3.24, 26.05], [-5.75, 2.16, 26.39], [-2.92, 2.44, 26.37], [-1.48, 4.87, 26.8], [-4.21, 1.07, 27.25], [-5.53, 0.04, 28.17], [-2.71, 0.26, 28.1], [-1.42, 5.8, 28.38], [-4.35, 2.57, 28.59], [-0.18, 4.71, 29.41], [-2.91, 4.88, 29.3], [-4.27, 3.88, 29.65], [-4.03, 3.26, 31.2], [-6.92, 6.66, 6.82], [-6.94, 0.3, 8.27], [-11.05, 1.33, 8.5], [-8.38, 1.31, 8.47], [-6.93, 5.91, 9.44], [-9.7, 2.15, 9.58], [-11.03, 3.51, 10.0], [-8.34, 3.49, 9.98], [-6.93, 4.49, 10.74], [-9.69, 1.11, 11.08], [-5.55, 5.71, 11.74], [-8.34, 5.68, 11.73], [-9.7, 6.56, 12.05], [-6.93, 3.55, 12.52], [-9.69, 0.18, 13.64], [-6.92, 3.28, 14.23], [-11.07, 2.4, 14.62], [-8.32, 2.4, 14.62], [-6.92, 4.74, 15.11], [-9.69, 1.1, 15.37], [0.0, 0.0, 16.07], [-8.31, 0.0, 16.07], [-6.92, 5.85, 16.76], [-9.69, 2.21, 17.02], [-5.55, 4.56, 17.52], [-8.3, 4.56, 17.52], [-9.69, 3.67, 17.9], [-6.92, 6.77, 18.49], [-9.69, 3.3, 19.59], [-6.92, 0.19, 20.17], [-11.07, 1.08, 20.56], [-8.32, 1.08, 20.56], [-6.92, 5.68, 21.06], [-9.69, 2.38, 21.32], [0.0, 3.48, 22.01], [-8.31, 3.48, 22.01], [-6.92, 4.57, 22.7], [-9.69, 1.27, 22.96], [-5.55, 5.87, 23.46], [-8.3, 5.87, 23.46], [-9.69, 6.76, 23.85], [-6.92, 3.65, 24.43], [-9.73, 0.19, 25.59], [-7.01, 3.19, 26.04], [-0.16, 2.36, 26.57], [-8.49, 2.5, 26.4], [-6.87, 4.73, 26.94], [-9.74, 1.15, 27.28], [-0.0, 0.08, 28.12], [-8.24, 0.18, 28.02], [-6.99, 5.76, 28.44], [-9.69, 2.43, 28.85], [-5.73, 4.81, 29.64], [-8.38, 4.88, 29.49], [-9.78, 3.85, 29.81], [-9.84, 3.48, 31.41], [-6.35, 0.12, 54.62], [-6.77, 4.69, 53.47], [-7.24, 2.06, 52.64], [-4.43, 0.36, 51.13], [-6.76, 1.11, 50.2], [-6.3, 3.59, 49.24], [-6.3, 0.12, 47.79], [-6.75, 4.58, 46.84], [-7.21, 2.08, 45.88], [-4.43, 0.34, 44.43], [-6.75, 1.1, 43.48], [-6.3, 3.59, 42.52], [-6.3, 0.12, 41.07], [-6.75, 4.58, 40.12], [-7.21, 2.08, 39.17], [-4.43, 0.34, 37.71], [-6.76, 1.02, 36.74], [-6.36, 3.51, 35.87], [-6.22, 6.83, 34.24], [-7.03, 4.18, 33.53], [-7.17, 1.88, 32.36], [-9.12, 5.33, 54.62], [-9.54, 2.96, 53.47], [-10.01, 0.32, 52.64], [-7.2, 5.57, 51.13], [-9.53, 6.32, 50.2], [-9.07, 1.86, 49.24], [-9.07, 5.34, 47.79], [-9.52, 2.84, 46.84], [-9.98, 0.34, 45.88], [-7.2, 5.55, 44.43], [-9.52, 6.31, 43.48], [-9.07, 1.86, 42.52], [-9.07, 5.34, 41.07], [-9.52, 2.84, 40.12], [-9.98, 0.34, 39.17], [-7.2, 5.55, 37.71], [-9.53, 6.3, 36.76], [-9.07, 1.83, 35.76], [-9.14, 5.34, 34.31], [-9.55, 2.72, 33.37], [-9.95, 0.33, 32.31], [-0.81, 3.59, 54.62], [-1.23, 1.22, 53.47], [-1.7, 5.54, 52.64], [-9.97, 3.83, 51.13], [-1.22, 4.58, 50.2], [-0.76, 0.12, 49.24], [-0.76, 3.6, 47.79], [-1.21, 1.1, 46.84], [-1.67, 5.55, 45.88], [-9.97, 3.82, 44.43], [-1.21, 4.58, 43.48], [-0.76, 0.12, 42.52], [-0.76, 3.6, 41.07], [-1.21, 1.1, 40.12], [-1.67, 5.55, 39.17], [-9.97, 3.82, 37.71], [-1.19, 4.58, 36.76], [-0.75, 0.14, 35.82], [-0.73, 3.63, 34.28], [-1.1, 1.09, 33.51], [-1.55, 5.68, 32.36], [-3.58, 1.85, 54.62], [-4.0, 6.43, 53.47], [-4.47, 3.8, 52.64], [-1.66, 2.1, 51.13], [-3.99, 2.85, 50.2], [-3.53, 5.33, 49.24], [-3.53, 1.86, 47.79], [-3.98, 6.31, 46.84], [-4.44, 3.82, 45.88], [-1.66, 2.08, 44.43], [-3.98, 2.84, 43.48], [-3.53, 5.33, 42.52], [-3.53, 1.86, 41.07], [-3.98, 6.31, 40.12], [-4.44, 3.82, 39.17], [-1.66, 2.08, 37.71], [-3.97, 2.88, 36.77], [-3.49, 5.38, 35.89], [-3.43, 1.98, 34.38], [-3.63, 6.5, 33.59], [-4.57, 4.18, 32.97]], "relaxed_positions_A": [[-1.38, 6.66, 6.82], [-1.4, 0.3, 8.27], [-5.51, 1.33, 8.5], [-2.84, 1.31, 8.47], [-1.39, 5.91, 9.44], [-4.16, 2.15, 9.58], [-5.49, 3.51, 10.0], [-2.8, 3.49, 9.98], [-1.39, 4.49, 10.74], [-4.15, 1.11, 11.08], [-0.01, 5.71, 11.74], [-2.8, 5.68, 11.73], [-4.16, 6.56, 12.05], [-1.39, 3.55, 12.52], [-4.15, 0.18, 13.64], [-1.38, 3.28, 14.23], [-5.53, 2.4, 14.62], [-2.78, 2.4, 14.62], [-1.38, 4.74, 15.11], [-4.15, 1.1, 15.37], [-5.54, 0.0, 16.07], [-2.77, 0.0, 16.07], [-1.38, 5.85, 16.76], [-4.15, 2.21, 17.02], [-0.01, 4.56, 17.52], [-2.76, 4.56, 17.52], [-4.15, 3.67, 17.9], [-1.38, 6.77, 18.49], [-4.15, 3.3, 19.59], [-1.38, 0.19, 20.17], [-5.53, 1.08, 20.56], [-2.78, 1.08, 20.56], [-1.38, 5.68, 21.06], [-4.15, 2.38, 21.32], [-5.54, 3.48, 22.01], [-2.77, 3.48, 22.01], [-1.38, 4.57, 22.7], [-4.15, 1.27, 22.96], [-0.01, 5.87, 23.46], [-2.76, 5.87, 23.46], [-4.15, 6.76, 23.85], [-1.38, 3.65, 24.43], [-4.12, 0.1, 25.57], [-1.49, 3.23, 26.07], [-5.76, 2.08, 26.35], [-2.94, 2.45, 26.39], [-1.46, 4.85, 26.83], [-4.2, 1.05, 27.28], [-5.5, -0.06, 28.11], [-2.69, 0.26, 28.1], [-1.43, 5.75, 28.43], [-4.45, 2.48, 28.6], [-0.21, 4.61, 29.39], [-2.97, 4.8, 29.19], [-4.32, 3.83, 29.64], [-3.99, 3.27, 31.19], [-6.92, 6.66, 6.82], [-6.94, 0.3, 8.27], [-11.05, 1.33, 8.5], [-8.38, 1.31, 8.47], [-6.93, 5.91, 9.44], [-9.7, 2.15, 9.58], [-11.03, 3.51, 10.0], [-8.34, 3.49, 9.98], [-6.93, 4.49, 10.74], [-9.69, 1.11, 11.08], [-5.55, 5.71, 11.74], [-8.34, 5.68, 11.73], [-9.7, 6.56, 12.05], [-6.93, 3.55, 12.52], [-9.69, 0.18, 13.64], [-6.92, 3.28, 14.23], [-11.07, 2.4, 14.62], [-8.32, 2.4, 14.62], [-6.92, 4.74, 15.11], [-9.69, 1.1, 15.37], [0.0, 0.0, 16.07], [-8.31, 0.0, 16.07], [-6.92, 5.85, 16.76], [-9.69, 2.21, 17.02], [-5.55, 4.56, 17.52], [-8.3, 4.56, 17.52], [-9.69, 3.67, 17.9], [-6.92, 6.77, 18.49], [-9.69, 3.3, 19.59], [-6.92, 0.19, 20.17], [-11.07, 1.08, 20.56], [-8.32, 1.08, 20.56], [-6.92, 5.68, 21.06], [-9.69, 2.38, 21.32], [0.0, 3.48, 22.01], [-8.31, 3.48, 22.01], [-6.92, 4.57, 22.7], [-9.69, 1.27, 22.96], [-5.55, 5.87, 23.46], [-8.3, 5.87, 23.46], [-9.69, 6.76, 23.85], [-6.92, 3.65, 24.43], [-9.73, 0.18, 25.55], [-7.01, 3.13, 26.04], [-0.17, 2.31, 26.57], [-8.5, 2.46, 26.37], [-6.84, 4.62, 27.01], [-9.74, 1.12, 27.32], [0.02, 0.02, 28.11], [-8.22, 0.13, 27.95], [-6.99, 5.72, 28.48], [-9.67, 2.35, 28.84], [-5.75, 4.8, 29.73], [-8.41, 4.84, 29.47], [-9.79, 3.8, 29.81], [-9.84, 3.45, 31.41], [-6.34, 0.17, 54.6], [-6.77, 4.75, 53.44], [-7.23, 2.11, 52.62], [-4.42, 0.41, 51.1], [-6.75, 1.16, 50.18], [-6.3, 3.65, 49.21], [-6.29, 0.17, 47.77], [-6.75, 4.63, 46.81], [-7.2, 2.13, 45.86], [-4.43, 0.39, 44.4], [-6.75, 1.15, 43.45], [-6.3, 3.65, 42.5], [-6.29, 0.17, 41.05], [-6.75, 4.63, 40.09], [-7.2, 2.13, 39.14], [-4.43, 0.39, 37.69], [-6.75, 1.07, 36.72], [-6.36, 3.56, 35.84], [-6.24, 6.88, 34.26], [-7.03, 4.24, 33.51], [-7.15, 1.92, 32.34], [-9.11, 5.38, 54.6], [-9.54, 3.01, 53.44], [-10.0, 0.37, 52.62], [-7.19, 5.62, 51.1], [-9.52, 6.37, 50.18], [-9.07, 1.91, 49.21], [-9.06, 5.39, 47.77], [-9.52, 2.89, 46.81], [-9.97, 0.39, 45.86], [-7.2, 5.61, 44.4], [-9.52, 6.37, 43.45], [-9.07, 1.91, 42.5], [-9.06, 5.39, 41.05], [-9.52, 2.89, 40.09], [-9.97, 0.39, 39.14], [-7.2, 5.61, 37.69], [-9.53, 6.35, 36.74], [-9.06, 1.85, 35.74], [-9.14, 5.34, 34.33], [-9.54, 2.73, 33.36], [-9.93, 0.32, 32.34], [-0.8, 3.64, 54.6], [-1.23, 1.27, 53.44], [-1.7, 5.59, 52.62], [-9.96, 3.89, 51.1], [-1.21, 4.63, 50.18], [-0.76, 0.17, 49.21], [-0.76, 3.65, 47.77], [-1.21, 1.15, 46.81], [-1.66, 5.61, 45.86], [-9.97, 3.87, 44.4], [-1.21, 4.63, 43.45], [-0.76, 0.17, 42.5], [-0.76, 3.65, 41.05], [-1.21, 1.15, 40.09], [-1.66, 5.61, 39.14], [-9.97, 3.87, 37.69], [-1.19, 4.62, 36.73], [-0.74, 0.16, 35.79], [-0.73, 3.65, 34.27], [-1.11, 1.13, 33.5], [-1.56, 5.72, 32.31], [-3.57, 1.91, 54.6], [-4.0, 6.48, 53.44], [-4.46, 3.85, 52.62], [-1.65, 2.15, 51.1], [-3.98, 2.9, 50.18], [-3.53, 5.38, 49.21], [-3.52, 1.91, 47.77], [-3.98, 6.37, 46.81], [-4.43, 3.87, 45.86], [-1.66, 2.13, 44.4], [-3.98, 2.89, 43.45], [-3.53, 5.38, 42.5], [-3.52, 1.91, 41.05], [-3.98, 6.37, 40.09], [-4.43, 3.87, 39.14], [-1.66, 2.13, 37.69], [-3.97, 2.93, 36.74], [-3.48, 5.42, 35.86], [-3.43, 1.95, 34.4], [-3.66, 6.5, 33.57], [-4.55, 4.15, 33.0]], "largest_force_eV_per_A": 0.035}, "notes_on_the_results": {"warnings": ["In r²SCAN's narrower gaps the two crystals' bands overlap, so charge that passes between them may make the offsets too small."]}, "run_times": ["structure search with the learned potential PET-MAD and D3 (196 atoms): 331 s on 16 vCPUs (Intel Xeon).", "r²SCAN+rVV10 potentials and edges of a bulk crystal in our DFT code, 2 runs (6 to 28 atoms): 5 to 12 s each on 16 vCPUs (AMD EPYC, Intel Xeon).", "HSE06 band edges of a bulk crystal in our DFT code (28 atoms): 8 s on 60 vCPUs (AMD EPYC).", "HSE06 band edges of a bulk crystal in our DFT code (6 atoms): 38 s on 16 vCPUs (Intel Xeon).", "r²SCAN+rVV10 relaxation of a slab in our DFT code, 3 runs (84 to 196 atoms): 142 to 1,066 s each on 16 vCPUs (AMD EPYC).", "r²SCAN+rVV10 single point of a slab in our DFT code, 3 runs (84 to 196 atoms): 43 to 518 s each on 16 vCPUs (AMD EPYC, Intel Xeon)."]}